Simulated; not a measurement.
{"material": "P-3m1 PtS₂(0001) on Cmc2₁ Ag₂GeS₃(100)", "family": "junctions of semiconductors and insulators", "design": {"substrate": "Ag2GeS3", "film": "PtS2", "fit": 1}, "method": "One abrupt interface between two stoichiometric slabs in vacuum, at 0 K, with the film strained to the substrate. Indices are on the axes of each space group's standard setting. Each crystal was relaxed beforehand in r²SCAN+rVV10 in VASP. The learned potential PET-MAD ranked its faces and endings, and with D3 chose the arrangement, and but for magnetic metals and some other magnets set the film's thinning and inner displacements and each slab's far face, which DFT holds as they are. r²SCAN+rVV10 in our DFT code (PAW, 480 eV, dipole correction) relaxed up to 6 Å on each side of the interface, and the same atoms of each slab alone, for up to three pairs of endings. The values are those of the pair with the highest work of separation less the cost of its two cuts, which is the potential's less what the bare slabs gain in DFT. Band edges are those of the unstrained bulk crystals in HSE06, plus any spin–orbit shift from r²SCAN in VASP, lined up by the atoms' potentials in each slab's middle, and followed to the interface along any field there.", "check_against_measurements": {"summary": "The valence offsets were compared with published measurements on 103 pairs, whatever face was measured, and the conduction offsets on 40, many of them derived from measured gaps. They were 0.91 and 0.93 eV off (root mean square). Half of the valence offsets were within 0.38 eV, but 19 missed by over 1 eV, and the worst by 3.9 eV. Sorted afterwards, those with a face that is said to be made neutral by a partly filled plane, or with a warning of a field, did no better than predicting no change, and those with a gap of over 6 eV were about 1.2 eV off. The work and the dipole are unchecked. About a fifth of the library was added after this comparison: most of its magnets, ordered alloys and semimetals, every crystal of over 24 atoms, and those with Pr, Nd or a noble gas.", "properties": {"valence offset": {"bar": "missed, with a mean error in a change of 0.92 eV, against a bar of 0.35 and 1.76 for predicting no change", "least_change_taken_as_resolved": "0.95 eV"}, "conduction offset": {"bar": "missed, with a mean error in a change of 0.70 eV, against a bar of 0.35 and 1.42 for predicting no change", "least_change_taken_as_resolved": "0.95 eV"}}}, "warnings": ["Nothing tests how far the two crystals would react in time, or whether this interface could be grown. Other faces, endings or oxygen contents can give very different values."], "substrate": {"formula": "Ag2GeS3", "space_group": "Cmc2_1", "lattice_lengths_A": [11.71, 6.995, 6.43], "face": "(100)", "cells_in_the_ending": 1, "outer_planes_before_relaxing": "Ag₂S₂, Ge₂S₂ at 1.8 Å", "on_the_relaxed_bare_face": "each element's outermost atom lies at a depth of 0.0 Å for S, 0.7 Å for Ag and 1.9 Å for Ge", "hse06_gap_eV": 1.62, "r2scan_rvv10_gap_without_spin_orbit_coupling_eV": 0.92, "spin_orbit_coupling_included": true, "bare_ionisation_energy_eV": 6.19, "bare_electron_affinity_eV": 4.57}, "film": {"formula": "PtS2", "space_group": "P-3m1", "lattice_lengths_A": [3.556, 3.556, 5.094], "face": "(0001)", "cells_in_the_ending": 1, "outer_planes_before_relaxing": "S, Pt at 1.2 Å, S at 2.5 Å", "on_the_relaxed_bare_face": "each element's outermost atom lies at a depth of 0.0 Å for S and 1.2 Å for Pt", "note": "The lattice lengths are the unstrained crystal's, and the bare levels the strained film's.", "hse06_gap_eV": 1.2, "r2scan_rvv10_gap_without_spin_orbit_coupling_eV": 0.73, "spin_orbit_coupling_included": true, "bare_ionisation_energy_eV": 5.99, "bare_electron_affinity_eV": 4.79}, "fit": "4 cells of PtS₂(0001) on 1 of Ag₂GeS₃(100), with [1-100] along [001], in 45.0 Å² and 108 atoms; the film is strained by +4.4% and −1.7% in the plane and −1.9% along its normal", "values": {"valence_offset_eV": 0.11, "conduction_offset_eV": -0.31, "work_of_separation_J_per_m2": 0.29, "shortest_distance_across_A": 3.2, "interface_dipole_eV": -0.08, "alignment": "between types I and II, as the two valence edges are nearly level"}, "standard_errors": {}, "definitions": {"valence_offset_eV": "The film's valence edge less the substrate's.", "conduction_offset_eV": "The film's conduction edge less the substrate's.", "work_of_separation_J_per_m2": "The energy to part the interface into two relaxed slabs, with the film still strained.", "shortest_distance_across_A": "The shortest distance between an atom of the substrate and one of the film.", "interface_dipole_eV": "How far joining raises the film's levels against the substrate's, from where a common vacuum level puts them."}, "search": ["the learned potential PET-MAD, with D3's dispersion, relaxed 32 placings, and has a work of separation of 0.31 J/m² for this one", "Ag₂GeS₃ ends, before relaxing and in one cell of its face, in Ag₂S₂, Ge₂S₂ at 1.8 Å", "PtS₂ ends, before relaxing and in one cell of its face, in S, Pt at 1.2 Å, S at 2.5 Å"], "other_endings": [], "bonding": "shortest distance across 3.20 Å (S–Ag, the film's atom first); contacts within 1.17 times their covalent radii and 0.7 Å of both atoms' shortest: none", "structure": {"cell_A": [[6.43, 0.0, 0.0], [0.0, 6.995, 0.0], [0.0, 0.0, 60.48]], "symbols": "S S Ag Ag Ge Ge S S Ag Ag S S S S Ag Ag Ge Ge S S Ag Ag S S S S Ag Ag Ge Ge S S Ag Ag S S S S Ag Ag Ge Ge S S Ag Ag S S S Pt S S Pt S S Pt S S Pt S S Pt S S Pt S S Pt S S Pt S S Pt S S Pt S S Pt S S Pt S S Pt S S Pt S S Pt S S Pt S S Pt S S Pt S S Pt S S Pt S", "substrate_atoms": 48, "positions_from_the_learned_potential_A": [[0.73, 2.04, 7.01], [3.94, 4.96, 7.0], [3.02, 2.77, 7.66], [6.22, 4.23, 7.65], [3.42, 5.89, 8.89], [0.21, 1.11, 8.89], [1.1, 6.01, 8.95], [4.32, 0.99, 8.96], [0.01, 4.48, 10.74], [3.22, 2.52, 10.74], [3.96, 4.89, 10.75], [0.74, 2.11, 10.76], [0.72, 5.64, 12.92], [3.93, 1.36, 12.92], [3.21, 5.96, 12.97], [6.42, 1.04, 12.97], [3.4, 2.38, 14.77], [0.18, 4.62, 14.77], [1.06, 2.51, 14.77], [4.28, 4.49, 14.77], [6.42, 1.04, 16.57], [3.21, 5.96, 16.57], [3.93, 1.36, 16.62], [0.72, 5.64, 16.62], [0.72, 2.14, 18.78], [3.93, 4.86, 18.78], [3.21, 2.46, 18.82], [6.42, 4.53, 18.82], [3.4, 5.87, 20.63], [0.18, 1.12, 20.63], [1.06, 6.01, 20.63], [4.28, 0.99, 20.63], [6.42, 4.53, 22.43], [3.21, 2.46, 22.43], [3.93, 4.86, 22.47], [0.72, 2.14, 22.47], [0.83, 5.58, 24.61], [4.05, 1.44, 24.63], [3.3, 6.07, 24.68], [0.1, 0.96, 24.71], [3.46, 2.44, 26.47], [0.29, 4.58, 26.47], [1.13, 2.46, 26.51], [4.38, 4.55, 26.46], [6.24, 0.64, 28.06], [3.26, 6.3, 27.98], [4.02, 1.6, 28.39], [0.92, 5.5, 28.34], [5.03, 2.92, 53.48], [3.93, 1.17, 52.27], [6.03, 1.17, 51.07], [4.87, 2.92, 48.49], [3.77, 1.18, 47.29], [5.88, 1.17, 46.09], [4.87, 2.92, 43.49], [3.77, 1.18, 42.29], [5.88, 1.17, 41.09], [4.87, 2.92, 38.49], [3.77, 1.18, 37.29], [5.88, 1.17, 36.09], [4.7, 2.92, 33.49], [3.6, 1.17, 32.28], [5.73, 1.16, 31.09], [5.03, 6.42, 53.48], [3.93, 4.67, 52.27], [6.03, 4.67, 51.07], [4.87, 6.42, 48.49], [3.77, 4.67, 47.29], [5.88, 4.67, 46.09], [4.87, 6.42, 43.49], [3.77, 4.67, 42.29], [5.88, 4.67, 41.09], [4.87, 6.42, 38.49], [3.77, 4.67, 37.29], [5.88, 4.67, 36.09], [4.71, 6.42, 33.48], [3.6, 4.67, 32.3], [5.69, 4.66, 31.09], [1.82, 4.67, 53.48], [0.71, 2.92, 52.27], [2.82, 2.92, 51.07], [1.65, 4.67, 48.49], [0.55, 2.92, 47.29], [2.67, 2.92, 46.09], [1.65, 4.67, 43.49], [0.55, 2.92, 42.29], [2.67, 2.92, 41.09], [1.65, 4.67, 38.49], [0.55, 2.92, 37.29], [2.67, 2.92, 36.09], [1.48, 4.67, 33.5], [0.39, 2.92, 32.3], [2.48, 2.93, 31.09], [1.82, 1.17, 53.48], [0.71, 6.42, 52.27], [2.82, 6.42, 51.07], [1.65, 1.18, 48.49], [0.55, 6.42, 47.29], [2.67, 6.42, 46.09], [1.65, 1.18, 43.49], [0.55, 6.42, 42.29], [2.67, 6.42, 41.09], [1.65, 1.18, 38.49], [0.55, 6.42, 37.29], [2.67, 6.42, 36.09], [1.5, 1.17, 33.48], [0.38, 6.41, 32.29], [2.5, 6.42, 31.09]], "relaxed_positions_A": [[0.73, 2.04, 7.01], [3.94, 4.96, 7.0], [3.02, 2.77, 7.66], [6.22, 4.23, 7.65], [3.42, 5.89, 8.89], [0.21, 1.11, 8.89], [1.1, 6.01, 8.95], [4.32, 0.99, 8.96], [0.01, 4.48, 10.74], [3.22, 2.52, 10.74], [3.96, 4.89, 10.75], [0.74, 2.11, 10.76], [0.72, 5.64, 12.92], [3.93, 1.36, 12.92], [3.21, 5.96, 12.97], [6.42, 1.04, 12.97], [3.4, 2.38, 14.77], [0.18, 4.62, 14.77], [1.06, 2.51, 14.77], [4.28, 4.49, 14.77], [6.42, 1.04, 16.57], [3.21, 5.96, 16.57], [3.93, 1.36, 16.62], [0.72, 5.64, 16.62], [0.72, 2.14, 18.78], [3.93, 4.86, 18.78], [3.21, 2.46, 18.82], [6.42, 4.53, 18.82], [3.4, 5.87, 20.63], [0.18, 1.12, 20.63], [1.06, 6.01, 20.63], [4.28, 0.99, 20.63], [6.42, 4.53, 22.43], [3.21, 2.46, 22.43], [3.93, 4.86, 22.47], [0.72, 2.14, 22.47], [0.82, 5.59, 24.61], [4.03, 1.43, 24.63], [3.3, 6.04, 24.66], [0.09, 0.99, 24.7], [3.46, 2.46, 26.46], [0.29, 4.58, 26.46], [1.13, 2.46, 26.51], [4.37, 4.55, 26.46], [6.23, 0.64, 27.99], [3.24, 6.3, 27.91], [4.01, 1.6, 28.37], [0.92, 5.5, 28.33], [5.06, 2.92, 53.51], [3.96, 1.17, 52.3], [6.06, 1.17, 51.11], [4.9, 2.92, 48.52], [3.79, 1.17, 47.32], [5.91, 1.17, 46.12], [4.9, 2.92, 43.52], [3.79, 1.17, 42.33], [5.91, 1.17, 41.12], [4.9, 2.92, 38.53], [3.79, 1.17, 37.33], [5.91, 1.17, 36.12], [4.69, 2.92, 33.51], [3.6, 1.17, 32.3], [5.73, 1.16, 31.11], [5.06, 6.42, 53.51], [3.96, 4.67, 52.3], [6.06, 4.67, 51.11], [4.9, 6.42, 48.52], [3.79, 4.67, 47.32], [5.91, 4.67, 46.12], [4.9, 6.42, 43.52], [3.79, 4.67, 42.33], [5.91, 4.67, 41.12], [4.9, 6.42, 38.53], [3.79, 4.67, 37.33], [5.91, 4.67, 36.12], [4.7, 6.42, 33.5], [3.59, 4.67, 32.32], [5.68, 4.66, 31.11], [1.85, 4.67, 53.51], [0.74, 2.92, 52.3], [2.85, 2.92, 51.11], [1.68, 4.67, 48.52], [0.58, 2.92, 47.32], [2.7, 2.92, 46.12], [1.68, 4.67, 43.52], [0.58, 2.92, 42.33], [2.7, 2.92, 41.12], [1.68, 4.67, 38.53], [0.58, 2.92, 37.33], [2.7, 2.92, 36.12], [1.47, 4.66, 33.52], [0.38, 2.92, 32.32], [2.48, 2.93, 31.1], [1.85, 1.17, 53.51], [0.74, 6.42, 52.3], [2.85, 6.42, 51.11], [1.68, 1.17, 48.52], [0.58, 6.42, 47.32], [2.7, 6.42, 46.12], [1.68, 1.17, 43.52], [0.58, 6.42, 42.33], [2.7, 6.42, 41.12], [1.68, 1.17, 38.53], [0.58, 6.42, 37.33], [2.7, 6.42, 36.12], [1.49, 1.17, 33.5], [0.38, 6.41, 32.31], [2.5, 6.42, 31.1]], "largest_force_eV_per_A": 0.029}, "run_times": ["structure search with the learned potential PET-MAD and D3 (108 atoms): 142 s on 16 vCPUs (Intel Xeon).", "r²SCAN+rVV10 potentials and edges of a bulk crystal in our DFT code, 2 runs (3 to 12 atoms): 4 to 7 s each on 16 vCPUs (AMD EPYC).", "HSE06 band edges of a bulk crystal in our DFT code, 2 runs (3 to 12 atoms): 6 to 14 s each on 16 vCPUs (AMD EPYC, Intel Xeon).", "r²SCAN+rVV10 relaxation of a slab in our DFT code, 3 runs (48 to 108 atoms): 30 to 277 s each on 16 vCPUs (AMD EPYC, Intel Xeon).", "r²SCAN+rVV10 single point of a slab in our DFT code, 3 runs (48 to 108 atoms): 43 to 314 s each on 16 vCPUs (AMD EPYC, Intel Xeon)."]}